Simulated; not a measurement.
{"material": "Pnma YScO₃(001) on C2/m Gd₃BiO₃(100)", "family": "junctions of semiconductors and insulators", "design": {"substrate": "Gd3BiO3", "film": "YScO3", "fit": 1}, "method": "One abrupt interface between two stoichiometric slabs in vacuum, at 0 K, with the film strained to the substrate. Indices are on the axes of each space group's standard setting. Each crystal was relaxed beforehand in r²SCAN+rVV10 in VASP. The learned potential PET-MAD ranked its faces and endings, and with D3 chose the arrangement, and but for magnetic metals and some other magnets set the film's thinning and inner displacements and each slab's far face, which DFT holds as they are. r²SCAN+rVV10 in our DFT code (PAW, 480 eV, dipole correction) relaxed up to 6 Å on each side of the interface, and the same atoms of each slab alone, for up to three pairs of endings. The values are those of the pair with the highest work of separation less the cost of its two cuts, which is the potential's less what the bare slabs gain in DFT. Band edges are those of the unstrained bulk crystals in HSE06, plus any spin–orbit shift from r²SCAN in VASP, lined up by the atoms' potentials in each slab's middle, and followed to the interface along any field there.", "check_against_measurements": {"summary": "The valence offsets were compared with published measurements on 103 pairs, whatever face was measured, and the conduction offsets on 40, many of them derived from measured gaps. They were 0.91 and 0.93 eV off (root mean square). Half of the valence offsets were within 0.38 eV, but 19 missed by over 1 eV, and the worst by 3.9 eV. Sorted afterwards, those with a face that is said to be made neutral by a partly filled plane, or with a warning of a field, did no better than predicting no change, and those with a gap of over 6 eV were about 1.2 eV off. The work and the dipole are unchecked. About a fifth of the library was added after this comparison: most of its magnets, ordered alloys and semimetals, every crystal of over 24 atoms, and those with Pr, Nd or a noble gas.", "properties": {"valence offset": {"bar": "missed, with a mean error in a change of 0.92 eV, against a bar of 0.35 and 1.76 for predicting no change", "least_change_taken_as_resolved": "0.95 eV"}, "conduction offset": {"bar": "missed, with a mean error in a change of 0.70 eV, against a bar of 0.35 and 1.42 for predicting no change", "least_change_taken_as_resolved": "0.95 eV"}}}, "known_limit": "Where our DFT code holds a lanthanide's 4f shell in the core, it uses pslibrary's PAW files with an added f projector. That projector was set by agreement with VASP, so a repeat in VASP isn't wholly independent.", "warnings": ["Spin–orbit coupling may close or invert Gd₃BiO₃'s gap, which these edges don't allow for, so they may be out by a few tenths of an eV.", "The 4f electrons of Gd are held in the core, as for a trivalent atom, by pslibrary's PAW files with an added f projector that was set by agreement with VASP.", "Nothing tests how far the two crystals would react in time, or whether this interface could be grown. Other faces, endings or oxygen contents can give very different values."], "caution": "Some of these results are doubtful; see the notes after them.", "substrate": {"formula": "Gd3BiO3", "space_group": "C2/m", "lattice_lengths_A": [13.196, 3.935, 11.794], "face": "(100)", "cells_in_the_ending": 1, "outer_planes_before_relaxing": "O, Gd₂Bi at 0.7 Å, GdO at 1.1 Å, O at 1.5 Å", "on_the_relaxed_bare_face": "each element's outermost atom lies at a depth of 0.0 Å for O, 0.4 Å for Bi and 0.7 Å for Gd", "hse06_gap_eV": 0.62, "r2scan_rvv10_gap_without_spin_orbit_coupling_eV": 0.48, "spin_orbit_coupling_included": true, "bare_ionisation_energy_eV": 2.56, "bare_electron_affinity_eV": 1.94}, "film": {"formula": "YScO3", "space_group": "Pnma", "lattice_lengths_A": [5.715, 7.888, 5.417], "face": "(001)", "cells_in_the_ending": 1, "outer_planes_before_relaxing": "O₂, O at 0.3 Å, Y₂Sc₂ at 1.0 Å, O at 1.7 Å", "on_the_relaxed_bare_face": "each element's outermost atom lies at a depth of 0.0 Å for O, 0.7 Å for Y and 0.8 Å for Sc", "note": "The lattice lengths are the unstrained crystal's, and the bare levels the strained film's.", "hse06_gap_eV": 6.3, "r2scan_rvv10_gap_without_spin_orbit_coupling_eV": 5.03, "spin_orbit_coupling_included": true, "bare_ionisation_energy_eV": 6.57, "bare_electron_affinity_eV": 0.27}, "fit": "2 cells of YScO₃(001) on 2 of Gd₃BiO₃(100), with [010] along [010], in 92.8 Å² and 252 atoms; the film is strained by +3.2% and −0.2% in the plane and −1.0% along its normal", "values": {"valence_offset_eV": -4.32, "conduction_offset_eV": 1.36, "work_of_separation_J_per_m2": 1.99, "shortest_distance_across_A": 2.16, "interface_dipole_eV": -0.31, "alignment": "straddling (type I), with the lower conduction edge in Gd₃BiO₃ and the higher valence edge in Gd₃BiO₃"}, "standard_errors": {}, "definitions": {"valence_offset_eV": "The film's valence edge less the substrate's.", "conduction_offset_eV": "The film's conduction edge less the substrate's.", "work_of_separation_J_per_m2": "The energy to part the interface into two relaxed slabs, with the film still strained.", "shortest_distance_across_A": "The shortest distance between an atom of the substrate and one of the film.", "interface_dipole_eV": "How far joining raises the film's levels against the substrate's, from where a common vacuum level puts them."}, "search": ["the learned potential PET-MAD, with D3's dispersion, relaxed 32 placings, and has a work of separation of 2.17 J/m² for this one", "Gd₃BiO₃ ends, before relaxing and in one cell of its face, in O, Gd₂Bi at 0.7 Å, GdO at 1.1 Å, O at 1.5 Å", "YScO₃ ends, before relaxing and in one cell of its face, in O₂, O at 0.3 Å, Y₂Sc₂ at 1.0 Å, O at 1.7 Å", "the potential has no spin, and was given Y in place of Gd"], "other_endings": [], "bonding": "shortest distance across 2.16 Å (Sc–O, the film's atom first); contacts within 1.17 times their covalent radii and 0.7 Å of both atoms' shortest: Sc–O 2.2 per nm² at 2.16 Å, O–Gd 5.4 per nm² at 2.21–2.30 Å, Y–Bi 1.1 per nm² at 3.40 Å, Sc–Bi 4.3 per nm² at 3.45–3.56 Å", "structure": {"cell_A": [[7.869, 0.0, 0.0], [0.0, 11.794, 0.0], [0.0, 0.0, 53.76]], "symbols": "O Bi Gd Gd Gd O O O O Gd Gd Gd Bi O O Bi Gd Gd Gd O O O O Gd Gd Gd Bi O O Bi Gd Gd Gd O O O O Gd Gd Gd Bi O O Bi Gd Gd Gd O O O O Gd Gd Gd Bi O O Bi Gd Gd Gd O O O O Gd Gd Gd Bi O O Bi Gd Gd Gd O O O O Gd Gd Gd Bi O O Bi Gd Gd Gd O O O O Gd Gd Gd Bi O O Bi Gd Gd Gd O O O O Gd Gd Gd Bi O O O O Y Sc Sc Y O O O O O O Y Sc Sc Y O O O O O O Y Sc Sc Y O O O O O O Y Sc Sc Y O O O O O O Y Sc Sc Y O O O O O O Y Sc Sc Y O O O O O O Y Sc Sc Y O O O O O O Y Sc Sc Y O O O O O O Y Sc Sc Y O O O O O O Y Sc Sc Y O O O O O O Y Sc Sc Y O O O O O O Y Sc Sc Y O O O O O O Y Sc Sc Y O O O O O O Y Sc Sc Y O O O", "substrate_atoms": 112, "positions_from_the_learned_potential_A": [[3.93, 2.96, 6.63], [1.96, 8.06, 6.84], [7.87, 5.14, 7.25], [7.87, 10.63, 7.31], [1.97, 2.32, 7.44], [1.96, 11.75, 7.59], [1.97, 4.48, 7.96], [3.93, 5.83, 9.35], [7.87, 10.35, 9.51], [7.87, 7.99, 9.66], [1.96, 11.49, 10.0], [1.97, 5.07, 10.14], [0.0, 2.2, 10.12], [1.97, 7.56, 10.73], [1.97, 11.38, 12.19], [3.93, 4.95, 12.85], [1.97, 2.1, 12.87], [1.97, 7.51, 12.96], [0.0, 10.92, 13.24], [3.93, 8.6, 13.32], [0.0, 1.31, 13.66], [1.97, 2.69, 15.06], [1.97, 7.19, 15.4], [1.97, 4.87, 15.49], [3.93, 8.28, 15.76], [3.93, 1.89, 15.85], [1.97, 10.84, 15.87], [0.0, 4.41, 16.53], [3.93, 8.22, 17.99], [1.97, 1.79, 18.65], [0.0, 10.74, 18.66], [0.0, 4.35, 18.75], [1.97, 7.76, 19.03], [1.97, 5.45, 19.12], [1.97, 9.94, 19.45], [3.93, 11.33, 20.86], [0.0, 4.03, 21.19], [0.0, 1.71, 21.28], [1.97, 5.12, 21.55], [1.97, 10.53, 21.65], [0.0, 7.68, 21.66], [1.97, 1.25, 22.32], [1.97, 5.1, 23.8], [3.95, 10.39, 24.45], [1.97, 7.52, 24.47], [1.97, 1.22, 24.5], [7.84, 4.6, 24.82], [3.93, 2.32, 24.85], [7.85, 6.77, 25.24], [1.98, 8.2, 26.7], [1.97, 0.88, 26.74], [1.97, 10.43, 27.06], [3.93, 1.89, 27.27], [3.94, 7.46, 27.39], [1.97, 4.49, 27.56], [0.19, 9.98, 28.3], [7.87, 2.96, 6.63], [5.9, 8.06, 6.84], [3.93, 5.14, 7.25], [3.93, 10.63, 7.31], [5.9, 2.32, 7.44], [5.9, 11.75, 7.59], [5.9, 4.48, 7.96], [7.87, 5.83, 9.35], [3.93, 10.35, 9.51], [3.93, 7.99, 9.66], [5.9, 11.49, 10.0], [5.9, 5.07, 10.14], [3.93, 2.2, 10.12], [5.9, 7.56, 10.73], [5.9, 11.38, 12.19], [7.87, 4.95, 12.85], [5.9, 2.1, 12.87], [5.9, 7.51, 12.96], [3.93, 10.92, 13.24], [7.87, 8.6, 13.32], [3.93, 1.31, 13.66], [5.9, 2.69, 15.06], [5.9, 7.19, 15.4], [5.9, 4.87, 15.49], [7.87, 8.28, 15.76], [7.87, 1.89, 15.85], [5.9, 10.84, 15.87], [3.93, 4.41, 16.53], [7.87, 8.22, 17.99], [5.9, 1.79, 18.65], [3.93, 10.74, 18.66], [3.93, 4.35, 18.75], [5.9, 7.76, 19.03], [5.9, 5.45, 19.12], [5.9, 9.94, 19.45], [7.87, 11.33, 20.86], [3.93, 4.03, 21.19], [3.93, 1.71, 21.28], [5.9, 5.12, 21.55], [5.9, 10.53, 21.65], [3.93, 7.68, 21.66], [5.9, 1.25, 22.32], [5.91, 5.08, 23.77], [7.85, 10.39, 24.45], [5.91, 7.6, 24.49], [5.9, 1.2, 24.52], [3.97, 4.6, 24.82], [0.01, 2.31, 24.85], [3.97, 6.77, 25.23], [5.91, 8.29, 26.88], [5.91, 0.87, 26.79], [5.91, 10.5, 27.47], [0.01, 1.89, 27.27], [0.02, 7.47, 27.39], [5.91, 4.42, 27.55], [3.75, 9.98, 28.31], [7.69, 9.01, 47.13], [4.15, 9.01, 47.13], [1.98, 10.75, 46.82], [5.92, 7.93, 46.42], [3.93, 10.88, 46.35], [0.04, 10.88, 46.36], [1.98, 8.46, 46.4], [5.92, 5.65, 46.12], [0.55, 6.98, 45.34], [3.41, 6.97, 45.34], [0.39, 10.06, 44.58], [3.56, 10.05, 44.58], [5.92, 8.54, 44.37], [1.98, 5.65, 43.87], [3.94, 8.15, 43.69], [0.03, 8.15, 43.7], [5.92, 10.72, 43.57], [1.98, 7.85, 43.01], [7.32, 6.39, 42.68], [4.51, 6.39, 42.68], [7.36, 9.33, 42.02], [4.48, 9.33, 42.03], [1.98, 10.81, 41.72], [5.92, 7.8, 41.13], [3.95, 11.15, 41.03], [0.01, 11.15, 41.03], [1.98, 8.6, 40.92], [5.91, 5.6, 40.33], [0.53, 7.07, 40.03], [3.42, 7.07, 40.03], [0.53, 10.02, 39.34], [3.42, 10.02, 39.34], [5.91, 8.55, 39.04], [1.98, 5.65, 38.45], [3.95, 8.2, 38.34], [0.01, 8.2, 38.34], [5.92, 10.75, 38.24], [1.98, 7.86, 37.65], [7.36, 6.38, 37.35], [4.48, 6.38, 37.35], [7.36, 9.33, 36.66], [4.48, 9.33, 36.66], [1.98, 10.81, 36.36], [5.92, 7.8, 35.77], [3.95, 11.15, 35.66], [0.01, 11.15, 35.66], [1.98, 8.6, 35.56], [5.91, 5.6, 34.97], [0.53, 7.07, 34.67], [3.42, 7.07, 34.67], [0.55, 10.03, 33.98], [3.41, 10.03, 33.97], [5.91, 8.51, 33.59], [1.98, 5.66, 33.11], [3.92, 8.23, 33.05], [0.04, 8.23, 33.04], [5.91, 10.77, 32.84], [1.98, 7.91, 32.33], [7.53, 6.36, 32.14], [4.3, 6.36, 32.14], [7.37, 9.38, 31.31], [4.43, 9.37, 31.3], [1.97, 10.77, 30.77], [5.91, 7.74, 30.7], [3.97, 11.14, 30.17], [7.86, 11.13, 30.17], [2.0, 8.51, 30.3], [5.92, 5.57, 30.35], [0.24, 7.23, 29.55], [3.73, 7.22, 29.54], [7.69, 3.11, 47.13], [4.15, 3.11, 47.13], [1.98, 4.86, 46.82], [5.92, 2.04, 46.42], [3.93, 4.98, 46.35], [0.04, 4.98, 46.36], [1.98, 2.57, 46.4], [5.92, 11.54, 46.12], [0.55, 1.08, 45.34], [3.41, 1.07, 45.34], [0.39, 4.17, 44.58], [3.56, 4.16, 44.58], [5.92, 2.64, 44.37], [1.98, 11.55, 43.87], [3.94, 2.26, 43.69], [0.03, 2.26, 43.7], [5.92, 4.82, 43.57], [1.98, 1.95, 43.01], [7.32, 0.5, 42.68], [4.51, 0.49, 42.68], [7.36, 3.44, 42.02], [4.48, 3.43, 42.03], [1.98, 4.91, 41.72], [5.92, 1.91, 41.13], [3.95, 5.25, 41.03], [0.01, 5.25, 41.03], [1.98, 2.7, 40.92], [5.91, 11.5, 40.33], [0.53, 1.18, 40.03], [3.42, 1.18, 40.03], [0.53, 4.12, 39.34], [3.42, 4.12, 39.34], [5.91, 2.65, 39.04], [1.98, 11.55, 38.45], [3.95, 2.3, 38.34], [0.01, 2.3, 38.34], [5.92, 4.85, 38.24], [1.98, 1.96, 37.65], [7.36, 0.49, 37.35], [4.48, 0.48, 37.35], [7.36, 3.44, 36.66], [4.48, 3.43, 36.66], [1.98, 4.91, 36.36], [5.92, 1.91, 35.77], [3.95, 5.25, 35.66], [0.01, 5.25, 35.66], [1.98, 2.7, 35.56], [5.91, 11.5, 34.97], [0.53, 1.18, 34.67], [3.42, 1.18, 34.67], [0.55, 4.09, 33.98], [3.41, 4.09, 33.98], [5.91, 2.64, 33.61], [1.98, 11.51, 33.03], [3.94, 2.31, 33.01], [0.01, 2.3, 33.01], [5.91, 4.87, 32.83], [1.98, 1.88, 32.34], [7.35, 0.47, 31.9], [4.47, 0.47, 31.91], [7.46, 3.38, 31.23], [4.39, 3.38, 31.24], [1.98, 4.86, 31.01], [5.91, 1.87, 30.46], [3.93, 5.29, 30.37], [0.03, 5.3, 30.36], [1.96, 2.56, 30.31], [5.91, 11.43, 29.52], [0.29, 1.32, 29.34], [3.66, 1.33, 29.34]], "relaxed_positions_A": [[3.93, 2.96, 6.63], [1.96, 8.06, 6.84], [7.87, 5.14, 7.25], [7.87, 10.63, 7.31], [1.97, 2.32, 7.44], [1.96, 11.75, 7.59], [1.97, 4.48, 7.96], [3.93, 5.83, 9.35], [7.87, 10.35, 9.51], [7.87, 7.99, 9.66], [1.96, 11.49, 10.0], [1.97, 5.07, 10.14], [0.0, 2.2, 10.12], [1.97, 7.56, 10.73], [1.97, 11.38, 12.19], [3.93, 4.95, 12.85], [1.97, 2.1, 12.87], [1.97, 7.51, 12.96], [0.0, 10.92, 13.24], [3.93, 8.6, 13.32], [0.0, 1.31, 13.66], [1.97, 2.69, 15.06], [1.97, 7.19, 15.4], [1.97, 4.87, 15.49], [3.93, 8.28, 15.76], [3.93, 1.89, 15.85], [1.97, 10.84, 15.87], [0.0, 4.41, 16.53], [3.93, 8.22, 17.99], [1.97, 1.79, 18.65], [0.0, 10.74, 18.66], [0.0, 4.35, 18.75], [1.97, 7.76, 19.03], [1.97, 5.45, 19.12], [1.97, 9.94, 19.45], [3.93, 11.33, 20.86], [0.0, 4.03, 21.19], [0.0, 1.71, 21.28], [1.97, 5.12, 21.55], [1.97, 10.53, 21.65], [0.0, 7.68, 21.66], [1.97, 1.25, 22.32], [1.97, 5.1, 23.79], [3.97, 10.4, 24.51], [1.97, 7.61, 24.45], [1.97, 1.19, 24.53], [7.85, 4.61, 24.81], [3.93, 2.31, 24.88], [7.85, 6.8, 25.22], [1.97, 8.21, 26.72], [1.97, 0.92, 26.81], [1.97, 10.45, 27.1], [3.92, 1.98, 27.32], [3.93, 7.4, 27.4], [1.97, 4.55, 27.61], [0.2, 9.99, 28.4], [7.87, 2.96, 6.63], [5.9, 8.06, 6.84], [3.93, 5.14, 7.25], [3.93, 10.63, 7.31], [5.9, 2.32, 7.44], [5.9, 11.75, 7.59], [5.9, 4.48, 7.96], [7.87, 5.83, 9.35], [3.93, 10.35, 9.51], [3.93, 7.99, 9.66], [5.9, 11.49, 10.0], [5.9, 5.07, 10.14], [3.93, 2.2, 10.12], [5.9, 7.56, 10.73], [5.9, 11.38, 12.19], [7.87, 4.95, 12.85], [5.9, 2.1, 12.87], [5.9, 7.51, 12.96], [3.93, 10.92, 13.24], [7.87, 8.6, 13.32], [3.93, 1.31, 13.66], [5.9, 2.69, 15.06], [5.9, 7.19, 15.4], [5.9, 4.87, 15.49], [7.87, 8.28, 15.76], [7.87, 1.89, 15.85], [5.9, 10.84, 15.87], [3.93, 4.41, 16.53], [7.87, 8.22, 17.99], [5.9, 1.79, 18.65], [3.93, 10.74, 18.66], [3.93, 4.35, 18.75], [5.9, 7.76, 19.03], [5.9, 5.45, 19.12], [5.9, 9.94, 19.45], [7.87, 11.33, 20.86], [3.93, 4.03, 21.19], [3.93, 1.71, 21.28], [5.9, 5.12, 21.55], [5.9, 10.53, 21.65], [3.93, 7.68, 21.66], [5.9, 1.25, 22.32], [5.9, 5.05, 23.77], [7.84, 10.4, 24.51], [5.91, 7.68, 24.46], [5.9, 1.17, 24.56], [3.95, 4.61, 24.81], [0.01, 2.31, 24.88], [3.96, 6.8, 25.22], [5.91, 8.29, 26.94], [5.9, 0.93, 26.9], [5.9, 10.51, 27.5], [0.02, 1.98, 27.32], [0.02, 7.41, 27.41], [5.9, 4.52, 27.53], [3.74, 9.98, 28.41], [7.69, 8.99, 47.17], [4.15, 8.99, 47.17], [1.98, 10.73, 46.86], [5.92, 7.91, 46.46], [3.93, 10.85, 46.39], [0.03, 10.86, 46.4], [1.98, 8.44, 46.44], [5.91, 5.62, 46.16], [0.55, 6.95, 45.38], [3.41, 6.95, 45.38], [0.39, 10.04, 44.62], [3.55, 10.03, 44.62], [5.91, 8.52, 44.41], [1.98, 5.63, 43.91], [3.93, 8.13, 43.73], [0.03, 8.13, 43.73], [5.92, 10.69, 43.61], [1.98, 7.83, 43.04], [7.32, 6.37, 42.72], [4.51, 6.37, 42.72], [7.36, 9.31, 42.06], [4.48, 9.31, 42.06], [1.98, 10.78, 41.76], [5.92, 7.78, 41.17], [3.95, 11.13, 41.06], [0.01, 11.13, 41.06], [1.97, 8.58, 40.96], [5.91, 5.58, 40.37], [0.53, 7.05, 40.07], [3.42, 7.05, 40.07], [0.53, 10.0, 39.38], [3.42, 10.0, 39.38], [5.91, 8.52, 39.08], [1.97, 5.63, 38.49], [3.95, 8.18, 38.38], [0.01, 8.18, 38.38], [5.92, 10.73, 38.28], [1.98, 7.84, 37.69], [7.36, 6.36, 37.38], [4.47, 6.36, 37.38], [7.36, 9.31, 36.7], [4.48, 9.31, 36.7], [1.98, 10.78, 36.4], [5.92, 7.78, 35.81], [3.95, 11.13, 35.7], [0.01, 11.13, 35.7], [1.97, 8.58, 35.6], [5.91, 5.58, 35.01], [0.53, 7.05, 34.7], [3.42, 7.05, 34.7], [0.55, 10.0, 34.03], [3.41, 10.0, 34.03], [5.91, 8.48, 33.66], [1.98, 5.64, 33.13], [3.92, 8.2, 33.07], [0.03, 8.2, 33.07], [5.91, 10.74, 32.87], [1.98, 7.91, 32.35], [7.58, 6.31, 32.2], [4.25, 6.31, 32.2], [7.36, 9.38, 31.37], [4.45, 9.37, 31.37], [1.97, 10.77, 30.85], [5.91, 7.75, 30.66], [3.95, 11.15, 30.21], [7.86, 11.14, 30.21], [1.99, 8.52, 30.32], [5.91, 5.57, 30.45], [0.22, 7.23, 29.61], [3.74, 7.22, 29.61], [7.69, 3.09, 47.17], [4.15, 3.09, 47.17], [1.98, 4.83, 46.86], [5.92, 2.01, 46.46], [3.93, 4.96, 46.39], [0.03, 4.96, 46.4], [1.98, 2.54, 46.44], [5.91, 11.52, 46.16], [0.55, 1.06, 45.38], [3.41, 1.05, 45.38], [0.39, 4.14, 44.62], [3.55, 4.13, 44.62], [5.91, 2.62, 44.41], [1.98, 11.53, 43.91], [3.93, 2.23, 43.73], [0.03, 2.23, 43.73], [5.92, 4.8, 43.61], [1.98, 1.93, 43.04], [7.32, 0.47, 42.72], [4.51, 0.47, 42.72], [7.36, 3.41, 42.06], [4.48, 3.41, 42.06], [1.98, 4.89, 41.76], [5.92, 1.88, 41.17], [3.95, 5.23, 41.06], [0.01, 5.23, 41.06], [1.97, 2.68, 40.96], [5.91, 11.47, 40.37], [0.53, 1.15, 40.07], [3.42, 1.15, 40.07], [0.53, 4.1, 39.38], [3.42, 4.1, 39.38], [5.91, 2.63, 39.08], [1.97, 11.52, 38.49], [3.95, 2.28, 38.38], [0.01, 2.28, 38.38], [5.92, 4.83, 38.28], [1.98, 1.94, 37.69], [7.36, 0.46, 37.38], [4.47, 0.46, 37.38], [7.36, 3.41, 36.7], [4.48, 3.41, 36.7], [1.98, 4.89, 36.4], [5.92, 1.88, 35.81], [3.95, 5.23, 35.7], [0.01, 5.23, 35.7], [1.97, 2.68, 35.6], [5.91, 11.47, 35.01], [0.53, 1.15, 34.7], [3.42, 1.15, 34.7], [0.56, 4.06, 34.05], [3.39, 4.06, 34.05], [5.91, 2.62, 33.67], [1.98, 11.48, 33.08], [3.94, 2.29, 33.05], [0.01, 2.29, 33.05], [5.91, 4.85, 32.82], [1.98, 1.86, 32.38], [7.35, 0.45, 31.97], [4.46, 0.45, 31.98], [7.44, 3.37, 31.3], [4.4, 3.38, 31.31], [1.98, 4.82, 31.04], [5.91, 1.83, 30.52], [3.93, 5.28, 30.37], [0.03, 5.29, 30.37], [1.97, 2.55, 30.36], [5.91, 11.42, 29.61], [0.27, 1.33, 29.41], [3.67, 1.33, 29.42]], "largest_force_eV_per_A": 0.033}, "notes_on_the_results": {"warnings": ["Alone, the slab of Gd₃BiO₃ has states deep in its gap, as a face that isn't fully reconstructed does. Its bare levels, the dipole and the work may therefore be far from a real surface's, and so may the line-up where the crystals hardly bond."]}, "run_times": ["structure search with the learned potential PET-MAD and D3 (252 atoms): 611 s on 16 vCPUs (AMD EPYC).", "r²SCAN+rVV10 potentials and edges of a bulk crystal in our DFT code (14 atoms): 13 s on 16 vCPUs (Intel Xeon).", "HSE06 band edges of a bulk crystal in our DFT code (14 atoms): 165 s on 16 vCPUs (Intel Xeon).", "r²SCAN+rVV10 potentials and edges of a bulk crystal in our DFT code (20 atoms): 13 s on 16 vCPUs (AMD EPYC).", "HSE06 band edges of a bulk crystal in our DFT code (20 atoms): 14 s on 60 vCPUs (AMD EPYC).", "r²SCAN+rVV10 relaxation of a slab in our DFT code, 4 runs (112 to 252 atoms): 903 to 9,384 s each on 16 vCPUs (Intel Xeon).", "r²SCAN+rVV10 single point of a slab in our DFT code (252 atoms): 1,331 s on 60 vCPUs (Intel Xeon).", "r²SCAN+rVV10 single point of a slab in our DFT code (112 atoms): 545 s on 16 vCPUs (Intel Xeon).", "r²SCAN+rVV10 relaxation of a slab in our DFT code (140 atoms): 121 s on 16 vCPUs (Intel Xeon).", "r²SCAN+rVV10 single point of a slab in our DFT code (140 atoms): 125 s on 16 vCPUs (Intel Xeon)."]}